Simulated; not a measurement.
{"formula": "Ra2InO3Br", "space_group": "P4/nmm", "property": "orbital make-up of the electronic states", "method": {"name": "r²SCAN, with Löwdin's projections of the states", "program": "our DFT code", "known_error": "In our tests on 61 crystals, our DFT code and VASP agreed within 0.05 eV on a centre and 1 point on a share nine times in ten, but another choice of orbitals often changes a share by 10 to 60% of itself, and typically moves a centre by 0.1 eV, or by 0.3 for an early metal's d and 0.7 for a metal's p."}, "notes": ["Our DFT code projects the states on free atoms' orbitals, made orthogonal by Löwdin's method, and our own script averages over energy, so counts and shares are approximate.", "A shell's centre is the mean energy of the middle 80% of its filled states, over all its element's atoms, and its marks are the means around their 10% and 90% points. Its count includes its share of the bonds, so a formally empty shell has one too.", "What a shell has below the lowest energy that is counted, as in the 2s bands of N, O and F, is left out, so its count can be short.", "Energies are from the valence-band top, and states are counted down to −12 eV, or −17 for In 5s. A shell may have gaps between its marks, so its centre is a mean and needn't be a level. Weight in a distant band can pull a mark far out, and the centre too.", "The shares of the highest filled and the lowest empty state are means over any states that are degenerate with them. Those within 0.3 eV can differ, since a flatter band nearby can outweigh that state.", "The rest of the states lies in shells that aren't named, such as most elements' outer s, or in no orbital, as between the atoms. At the lowest empty state it is so large that the named shells are a poor description. Most metals' empty p shells aren't projected on, so their neighbours' counts and shares take in part of that weight.", "The empty d shell of Ra is projected on for the shares, and not for the counts.", "The d shell of Ra is wide enough to take in part of the neighbours' states, so its weight in the filled states can be too high.", "These states are calculated without spin–orbit coupling, which would split Br 4p and In 5p.", "The remaining notes are on the crystal's structure and ground state.", "Nearly all the compounds of Ra from which the hull is built are copies of like elements' compounds, so a missing competing phase is likelier than usual.", "The gap of an oxide of Zn, Cd, In or tetravalent Sn in r²SCAN is often half the real one."], "values": {"filled_shells": {"In 5s": {"electrons_per_atom": 0.6, "centre_eV": -4.66, "lower_mark_eV": -9.3, "upper_mark_eV": -3.1}, "In 5p": {"electrons_per_atom": 0.8, "centre_eV": -2.61, "lower_mark_eV": -7.0, "upper_mark_eV": -1.2}, "O 2p": {"electrons_per_atom": 5.2, "centre_eV": -1.19, "lower_mark_eV": -3.5, "upper_mark_eV": -0.4}, "Br 4p": {"electrons_per_atom": 5.7, "centre_eV": -1.88, "lower_mark_eV": -2.7, "upper_mark_eV": -1.1}}, "shares_within_0.3_eV_of_the_valence_band_top_percent": {"O 2p": 92, "Br 4p": 2, "Ra 6d": 1, "the rest": 5}, "shares_within_0.3_eV_of_the_conduction_band_bottom_percent": {"In 5s": 37, "O 2p": 11, "In 5p": 7, "Br 4p": 5, "Ra 6d": 1, "the rest": 39}, "shares_of_the_highest_filled_state_percent": {"O 2p": 94, "the rest": 6}, "shares_of_the_lowest_empty_state_percent": {"In 5s": 36, "O 2p": 8, "In 5p": 7, "Br 4p": 4, "the rest": 45}}, "structure": {"origin_choice": 2, "cell": {"a": 4.318, "c": 16.103}, "sites": [["Ra", "2c", 0.25, 0.25, 0.0916], ["Ra", "2c", 0.25, 0.25, 0.3383], ["In", "2c", 0.25, 0.25, 0.7955], ["O", "2c", 0.25, 0.25, 0.9251], ["O", "4f", 0.75, 0.25, 0.2262], ["Br", "2c", 0.25, 0.25, 0.576]], "relaxed_in": "r²SCAN", "starting_structure": "a guess, made by putting other elements into another crystal's structure, with its cell estimated from like compounds, by learned potentials and a fit to DFT's volumes"}, "ground_state": {"method": "r²SCAN", "program": "our DFT code", "energy_above_hull_meV_per_atom": 0, "magnetic_order": "none"}, "run_times": {"this_property": ["Our DFT code, r²SCAN single point with density of states, 2 runs (14 atoms, 108 k-points, 676-point k-mesh for the density of states): 25 to 30 s each on 16 vCPUs (Intel Xeon).", "Of these, the runs added for the analysis of the shells (methods run: r²SCAN) used 6.7 vCPU-minutes.", "Of these, the runs added for the analysis of the band edges (methods run: r²SCAN) used 8.0 vCPU-minutes.", "A calculation may also rest on runs that weren't added for it."]}}